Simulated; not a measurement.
{"formula": "LaNi4In", "space_group": "Cmmm", "property": "orbital make-up of the electronic states", "method": {"name": "r²SCAN, with Löwdin's projections of the states", "program": "our DFT code", "known_error": "In our tests on 61 crystals, our DFT code and VASP agreed within 0.05 eV on a centre and 1 point on a share nine times in ten, but another choice of orbitals often changes a share by 10 to 60% of itself, and typically moves a centre by 0.1 eV, or by 0.3 for an early metal's d and 0.7 for a metal's p."}, "notes": ["Our DFT code projects the states on free atoms' orbitals, made orthogonal by Löwdin's method, and our own script averages over energy, so counts and shares are approximate.", "A shell's centre is the mean energy of the middle 80% of its filled states, over all its element's atoms, and its marks are the means around their 10% and 90% points. Its count includes its share of the bonds, so a formally empty shell has one too.", "Energies are from the Fermi level, and states are counted down to −12 eV, or −17 for La 5d, In 5s and In 5p. A shell may have gaps between its marks, so its centre is a mean and needn't be a level. Weight in a distant band can pull a mark far out, and the centre too.", "Densities of states are of both spins, and are converged to about 5%, except beside narrow peaks and in dips. Those at the Fermi level are averaged over about 0.1 eV, so beside a steep edge they take in its tail.", "The rest of the states lies in shells that aren't named, such as most elements' outer s, or in no orbital, as between the atoms. Most metals' empty p shells aren't projected on, so their neighbours' counts and shares take in part of that weight.", "The d shell of La is wide enough to take in part of the neighbours' states, so its weight in the filled states and at the Fermi level can be too high.", "The f shell of La is empty in the free atom, so its count is mixed in from other states, and its weight in the filled states and at the Fermi level depends much on the projection.", "These states are calculated without spin–orbit coupling, which would split In 5p."], "caution": "The crystal's structure or ground state is in some doubt; see the notes after the results.", "values": {"filled_shells": {"La 5d": {"electrons_per_atom": 2.4, "centre_eV": -2.71, "lower_mark_eV": -5.8, "upper_mark_eV": -0.6}, "La 4f": {"electrons_per_atom": 0.2, "centre_eV": -1.76, "lower_mark_eV": -3.5, "upper_mark_eV": -0.5}, "Ni 3d": {"electrons_per_atom": 8.9, "centre_eV": -1.73, "lower_mark_eV": -3.1, "upper_mark_eV": -0.6}, "In 5s": {"electrons_per_atom": 1.2, "centre_eV": -6.57, "lower_mark_eV": -8.0, "upper_mark_eV": -2.9}, "In 5p": {"electrons_per_atom": 2.4, "centre_eV": -3.22, "lower_mark_eV": -7.2, "upper_mark_eV": -0.9}}, "states_at_the_fermi_level_per_eV_per_atom": 0.51, "mean_states_per_eV_per_atom_in_ranges_from_the_fermi_level": {"−1.5 to 0 eV": 1.84, "−0.3 to 0 eV": 0.74, "0 to 0.3 eV": 0.56, "0 to 1.5 eV": 0.64}, "shares_at_the_fermi_level_percent": {"Ni 3d": 66, "La 5d": 14, "In 5p": 9, "La 4f": 1, "In 5s": 1, "the rest": 10}, "states_at_the_fermi_level_per_eV_per_atom_of_its_element": {"La 5d": 0.42, "La 4f": 0.038, "Ni 3d": 0.5, "In 5s": 0.028, "In 5p": 0.26}}, "structure": {"cell": {"a": 5.147, "b": 8.979, "c": 4.109}, "sites": [["La", "2a", 0, 0, 0], ["Ni", "4f", 0.25, 0.25, 0.5], ["Ni", "4i", 0, 0.3073, 0], ["In", "2c", 0.5, 0, 0.5]], "relaxed_in": "r²SCAN", "starting_structure": "a guess, made by putting other elements into another crystal's structure, and relaxing or resizing it with learned potentials"}, "ground_state": {"method": "r²SCAN", "program": "our DFT code", "energy_above_hull_meV_per_atom": 25, "magnetic_order": "none"}, "notes_on_the_results": {"notes": ["Within 1.5 eV of the Fermi level the density of states, per eV and atom and averaged over about 0.1 eV, is highest (3.58) at −0.95 eV. It stays above half of that from −1.28 to −0.68 eV. Within 1.5 eV of the Fermi level it is lowest (0.45) at the upper end of that range.", "The remaining notes are on the crystal's structure and ground state.", "Learned potentials relaxed some other structures of this formula and put them higher, and DFT didn't calculate them, so one may still be lower."]}, "run_times": {"this_property": ["Our DFT code, r²SCAN single point with density of states (6 atoms, 576 k-points, 3,600-point k-mesh for the density of states): 25 s on 16 vCPUs (AMD EPYC)."]}}